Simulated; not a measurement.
{"series": "Al clusters on bare CoSi₂(111), ending in a Si–Co–Si trilayer", "what_changes": "the number of atoms", "about": "These values are gathered from the members' own records, and the series may have further members that aren't given here. A pair of members is compared in the methods that have both. The methods disagree on it if two put it in opposite orders, each by more than any stated margin, and it's otherwise too close to tell if one is within that margin. Signs are counted likewise. A percentage is null where the mean size is within the margin. Agreement between methods doesn't show that they're right.", "quantities": [{"quantity": "binding of the last atom, against a lone adatom, in eV", "methods_and_checks": ["Slab DFT in our DFT code, on the lowest flat and heaped clusters that a search with learned potentials and DFT found. Each semilocal method relaxed those, and any hybrid's or VASP's values are single points. A positive binding is a gain. One that breaks or much stretches a bond of the slab counts as reacted, and is used only where no other was found, or where most clusters react. A cluster is heaped if an atom sits on top of others, or stands over 1.2 Å above one and clearly further from the slab, so an upright one counts. Any other is called flat, and can be tilted, puckered or even three-dimensional. Either may be a saddle. This method missed our own marks against measurements. In r²SCAN+rVV10, dimers' binding on metals had a median error of 47% (0.09 eV; always guessing the measured median gives 34%), too strong in 6 of 14, with the right sign in 10 of 11 changes over 0.1 eV. Lone atoms' binding, nearly all on metals, had a median error of 26% (0.53 eV; always guessing the measured median gives 15%), too strong in 21 of 26, with the right sign in 48 of 62 changes over 0.1 eV. Whether the flat cluster of six is the lower gave the observed wetting in 50 of 59 pairs, and wrongly said 'wets' in 9 and 'does not wet' in 0, while guessing that metals alone are wetted gets 50. No nitride, silica or passivated face was among these. The search can miss a form's lowest cluster, and the slab, its mesh or a sheet's cell can be too small. A search of twice the effort from another seed, on 25 random pairs whose surface mostly stays intact, ended over 0.1 eV lower for 8 of 129 structures and as much higher for 1 (by at most 1.2 eV, or 11% of that one's binding against free atoms). It found 6 forms that the first hadn't, and missed 3. With a denser mesh (and a metal one layer thicker) or a wider sheet, the binding per atom of 12 clusters of four against free atoms moved by at most 0.09 eV (2%). Heaped less flat moved by at most 0.11 eV (10% of its mean size), but for one case whose new search missed the lowest heap, by 2.0 eV."], "members": [{"member": "2 atoms", "r²SCAN+rVV10": -1.51, "RPBE": -1.16}, {"member": "3 atoms", "r²SCAN+rVV10": -0.31, "RPBE": -0.11}, {"member": "4 atoms", "note": "Its flat form's atoms differ in height by 1.0 Å, so that form isn't a level layer.", "r²SCAN+rVV10": -0.07, "RPBE": 0.09}, {"member": "5 atoms", "note": "Its flat form's atoms differ in height by 0.8 Å, so that form isn't a level layer.", "r²SCAN+rVV10": -1.45, "RPBE": -1.12}, {"member": "6 atoms", "note": "Its own record lists doubts.", "r²SCAN+rVV10": -0.59, "RPBE": -0.28}], "agreement": {"margin": 0.05, "RPBE against r²SCAN+rVV10": {"on_each_member's_sign": {"agree": 4, "disagree": 1}, "on_each_pair's_order": {"agree": 9, "disagree": 0, "too_close_to_tell": 1}, "mean_difference": 0.27, "mean_absolute_difference_as_percent_of_the_mean_size": 34.4, "mean_absolute_difference_in_changes_between_members_as_percent_of_their_mean_size": 12.7}}}, {"quantity": "energy per atom over the bulk metal, in eV", "methods_and_checks": ["Slab DFT in our DFT code, on the lowest flat and heaped clusters that a search with learned potentials and DFT found. Each semilocal method relaxed those, and any hybrid's or VASP's values are single points. A positive binding is a gain. One that breaks or much stretches a bond of the slab counts as reacted, and is used only where no other was found, or where most clusters react. A cluster is heaped if an atom sits on top of others, or stands over 1.2 Å above one and clearly further from the slab, so an upright one counts. Any other is called flat, and can be tilted, puckered or even three-dimensional. Either may be a saddle. This method missed our own marks against measurements. In r²SCAN+rVV10, dimers' binding on metals had a median error of 47% (0.09 eV; always guessing the measured median gives 34%), too strong in 6 of 14, with the right sign in 10 of 11 changes over 0.1 eV. Lone atoms' binding, nearly all on metals, had a median error of 26% (0.53 eV; always guessing the measured median gives 15%), too strong in 21 of 26, with the right sign in 48 of 62 changes over 0.1 eV. Whether the flat cluster of six is the lower gave the observed wetting in 50 of 59 pairs, and wrongly said 'wets' in 9 and 'does not wet' in 0, while guessing that metals alone are wetted gets 50. No nitride, silica or passivated face was among these. The search can miss a form's lowest cluster, and the slab, its mesh or a sheet's cell can be too small. A search of twice the effort from another seed, on 25 random pairs whose surface mostly stays intact, ended over 0.1 eV lower for 8 of 129 structures and as much higher for 1 (by at most 1.2 eV, or 11% of that one's binding against free atoms). It found 6 forms that the first hadn't, and missed 3. With a denser mesh (and a metal one layer thicker) or a wider sheet, the binding per atom of 12 clusters of four against free atoms moved by at most 0.09 eV (2%). Heaped less flat moved by at most 0.11 eV (10% of its mean size), but for one case whose new search missed the lowest heap, by 2.0 eV."], "members": [{"member": "2 atoms", "r²SCAN+rVV10": -0.27, "RPBE": -0.07}, {"member": "3 atoms", "r²SCAN+rVV10": -0.42, "RPBE": -0.23}, {"member": "4 atoms", "note": "Its flat form's atoms differ in height by 1.0 Å, so that form isn't a level layer.", "r²SCAN+rVV10": -0.56, "RPBE": -0.36}, {"member": "5 atoms", "note": "Its flat form's atoms differ in height by 0.8 Å, so that form isn't a level layer.", "r²SCAN+rVV10": -0.36, "RPBE": -0.19}, {"member": "6 atoms", "note": "Its own record lists doubts.", "r²SCAN+rVV10": -0.37, "RPBE": -0.23}], "agreement": {"margin": 0.04, "RPBE against r²SCAN+rVV10": {"on_each_member's_sign": {"agree": 5, "disagree": 0}, "on_each_pair's_order": {"agree": 7, "disagree": 0, "too_close_to_tell": 3}, "mean_difference": 0.18, "mean_absolute_difference_as_percent_of_the_mean_size": 45.5, "mean_absolute_difference_in_changes_between_members_as_percent_of_their_mean_size": 23.4}}}, {"quantity": "heaped less flat, for the whole cluster (positive if flat is lower), in eV", "methods_and_checks": ["Slab DFT in our DFT code, on the lowest flat and heaped clusters that a search with learned potentials and DFT found. Each semilocal method relaxed those, and any hybrid's or VASP's values are single points. A positive binding is a gain. One that breaks or much stretches a bond of the slab counts as reacted, and is used only where no other was found, or where most clusters react. A cluster is heaped if an atom sits on top of others, or stands over 1.2 Å above one and clearly further from the slab, so an upright one counts. Any other is called flat, and can be tilted, puckered or even three-dimensional. Either may be a saddle. This method missed our own marks against measurements. In r²SCAN+rVV10, dimers' binding on metals had a median error of 47% (0.09 eV; always guessing the measured median gives 34%), too strong in 6 of 14, with the right sign in 10 of 11 changes over 0.1 eV. Lone atoms' binding, nearly all on metals, had a median error of 26% (0.53 eV; always guessing the measured median gives 15%), too strong in 21 of 26, with the right sign in 48 of 62 changes over 0.1 eV. Whether the flat cluster of six is the lower gave the observed wetting in 50 of 59 pairs, and wrongly said 'wets' in 9 and 'does not wet' in 0, while guessing that metals alone are wetted gets 50. No nitride, silica or passivated face was among these. The search can miss a form's lowest cluster, and the slab, its mesh or a sheet's cell can be too small. A search of twice the effort from another seed, on 25 random pairs whose surface mostly stays intact, ended over 0.1 eV lower for 8 of 129 structures and as much higher for 1 (by at most 1.2 eV, or 11% of that one's binding against free atoms). It found 6 forms that the first hadn't, and missed 3. With a denser mesh (and a metal one layer thicker) or a wider sheet, the binding per atom of 12 clusters of four against free atoms moved by at most 0.09 eV (2%). Heaped less flat moved by at most 0.11 eV (10% of its mean size), but for one case whose new search missed the lowest heap, by 2.0 eV."], "members": [{"member": "4 atoms", "note": "Its flat form's atoms differ in height by 1.0 Å, so that form isn't a level layer.", "r²SCAN+rVV10": 2.34, "RPBE": 1.81}, {"member": "5 atoms", "note": "Its flat form's atoms differ in height by 0.8 Å, so that form isn't a level layer.", "r²SCAN+rVV10": 1.3, "RPBE": 0.95}, {"member": "6 atoms", "note": "Its own record lists doubts.", "r²SCAN+rVV10": 0.87, "RPBE": 0.89}], "agreement": {"margin": 0.05, "RPBE against r²SCAN+rVV10": {"on_each_member's_sign": {"agree": 3, "disagree": 0}, "on_each_pair's_order": {"agree": 3, "disagree": 0}, "mean_difference": -0.287, "mean_absolute_difference_as_percent_of_the_mean_size": 20.0, "mean_absolute_difference_in_changes_between_members_as_percent_of_their_mean_size": 37.4}}}]}